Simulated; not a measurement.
{"material": "Pm-3m NdZn(100) on R3m KBrO₃(11-20)", "family": "metals on semiconductors and insulators", "design": {"substrate": "KBrO3", "film": "NdZn", "fit": 1}, "method": "One abrupt interface between two stoichiometric slabs in vacuum, at 0 K, with the film strained to the substrate. Indices are on the axes of each space group's standard setting. Each crystal was relaxed beforehand in r²SCAN+rVV10 in VASP. The learned potential PET-MAD ranked its faces and endings, and with D3 chose the arrangement, and but for magnetic metals and some other magnets set the film's thinning and inner displacements and each slab's far face, which DFT holds as they are. r²SCAN+rVV10 in our DFT code (PAW, 480 eV, dipole correction) relaxed up to 6 Å on each side of the interface, and the same atoms of each slab alone, for up to three pairs of endings. The values are those of the pair with the highest work of separation less the cost of its two cuts, which is the potential's less what the bare slabs gain in DFT. Band edges are those of the unstrained bulk crystals in HSE06, plus any spin–orbit shift from r²SCAN in VASP, lined up by the atoms' potentials in each slab's middle, and followed to the interface along any field there.", "check_against_measurements": {"summary": "The barriers were compared with published measurements on 249 pairs, whatever face was measured and with a pair's two barriers related by its measured gap, and were 0.45 eV off for electrons and 0.53 for holes (root mean square), with the largest misses on wide gaps. Their differences between two substrates under one metal beat predicting none, though for electrons only narrowly without the gaps of over 5 eV, but those between two metals on one substrate didn't: they were 0.44 eV off against 0.38, though 70% of those measured at 0.2 eV or more had the right sign. The works were compared with those of 62 pairs, mostly from liquid drops on ceramics or glass and then raised by 28% (the median by which the solid metals' calculated surface energies exceed their liquids' measured surface tensions), and were 0.76 J/m² too high on average, most of all on nitrides, SiC and diamond, and their differences were worse than predicting none (1.04 against 0.54 J/m²). The dipole is unchecked. Where two metals' barriers were calculated to differ by 0.65 eV or more, the measured difference was typically a third of that, so a ranking of metals is the calculation's, and may not hold in real contacts. The 25 electron barriers that were calculated at 0.6 eV or less, with 1.5 eV or more for holes, were 0.5 eV too low on average. About a fifth of the library was added after this comparison: most of its magnets, ordered alloys and semimetals, every crystal of over 24 atoms, and those with Pr, Nd or a noble gas. Eleven electron barriers with those metals, seven of them Cr's, were then 0.77 eV off, or 0.43 without Cr on BN, which was 2.2 eV too low. Three more were stopped unfinished.", "properties": {"electron barrier": {"bar": "missed, with an error in a change of substrate of 0.63 eV, against a bar of 0.40 and 1.31 for predicting no change", "least_change_taken_as_resolved": "0.65 eV"}, "hole barrier": {"bar": "missed, with an error in a change of substrate of 0.80 eV, against a bar of 0.40 and 1.71 for predicting no change", "least_change_taken_as_resolved": "0.8 eV"}}, "failed": {"a barrier's change between two metals on one substrate": "an error of 0.44 eV, against a bar of 0.40 and 0.38 for predicting no change", "work of separation": "an error in a change of 1.04 J/m², against a bar of 0.45 and 0.54 for predicting no change"}}, "known_limit": "Against measurements of liquid metals on crystals with a gap, this method's works of separation did worse than predicting no change. They are those of ideal, clean faces, and can be many times the measured ones, above all on diamond, SiC and nitrides.", "warnings": ["The 4f electrons of Nd are held in the core, as for a trivalent atom, by pslibrary's PAW files with an added f projector that was set by agreement with VASP.", "Nothing tests how far the two crystals would react in time, or whether this interface could be grown. Other faces, endings or oxygen contents can give very different values."], "caution": "Some of these results are doubtful; see the notes after them.", "substrate": {"formula": "KBrO3", "space_group": "R3m", "lattice_lengths_A": [5.903, 5.903, 7.981], "face": "(11-20)", "cells_in_the_ending": 1, "outer_planes_before_relaxing": "O, KBrO at 1.3 Å, O at 2.6 Å, O at 3.0 Å", "on_the_relaxed_bare_face": "each element's outermost atom lies at a depth of 0.0 Å for O, 0.9 Å for Br and 1.2 Å for K", "hse06_gap_eV": 4.78, "r2scan_rvv10_gap_without_spin_orbit_coupling_eV": 3.89, "spin_orbit_coupling_included": true, "bare_ionisation_energy_eV": 7.2, "bare_electron_affinity_eV": 2.41}, "film": {"formula": "NdZn", "space_group": "Pm-3m", "lattice_lengths_A": [3.652, 3.652, 3.652], "face": "(100)", "cells_in_the_ending": 1, "outer_planes_before_relaxing": "Zn, Nd at 1.8 Å", "on_the_relaxed_bare_face": "each element's outermost atom lies at a depth of 0.0 Å for Zn and 1.4 Å for Nd", "note": "The lattice lengths are the unstrained crystal's, and the bare levels the strained film's.", "bare_work_function_eV": 4.17}, "fit": "6 cells of NdZn(100) on 3 of KBrO₃(11-20), with [010] along [2-201], in 81.6 Å² and 153 atoms; the film is strained by +4.3% and −2.2% in the plane and −1.5% along its normal", "values": {"electron_barrier_eV": 2.62, "hole_barrier_eV": 2.16, "work_of_separation_J_per_m2": 3.65, "shortest_distance_across_A": 1.93, "interface_dipole_eV": -0.87}, "standard_errors": {}, "definitions": {"electron_barrier_eV": "The substrate's conduction edge less the Fermi level.", "hole_barrier_eV": "The Fermi level less the substrate's valence edge.", "work_of_separation_J_per_m2": "The energy to part the interface into two relaxed slabs, with the film still strained.", "shortest_distance_across_A": "The shortest distance between an atom of the substrate and one of the film.", "interface_dipole_eV": "How far joining raises the film's levels against the substrate's, from where a common vacuum level puts them."}, "search": ["the learned potential PET-MAD, with D3's dispersion, relaxed 32 placings of 2 pairs of endings, and has a work of separation of 2.43 J/m² for this one", "KBrO₃ ends, before relaxing and in one cell of its face, in O, KBrO at 1.3 Å, O at 2.6 Å, O at 3.0 Å", "NdZn ends, before relaxing and in one cell of its face, in Zn, Nd at 1.8 Å", "the potential has no spin, and was given La in place of Nd"], "other_endings": [], "bonding": "shortest distance across 1.93 Å (Zn–O, the film's atom first); contacts within 1.17 times their covalent radii and 0.7 Å of both atoms' shortest: Zn–O 7.4 per nm² at 1.93–2.17 Å, Nd–O 9.8 per nm² at 2.22–2.35 Å, Zn–Br 1.2 per nm² at 2.53 Å", "structure": {"cell_A": [[-3.737, 6.291, 0.0], [-9.234, -6.291, 0.0], [0.0, 0.0, 48.0]], "symbols": "O K Br O O O K Br O O O K Br O O O K Br O O O K Br O O O K Br O O O K Br O O O K Br O O O K Br O O O K Br O O O K Br O O O K Br O O O K Br O O O K Br O O O K Br O O O K Br O O O K Br O O O K Br O O O K Br O O O K Br O O O K Br O O Nd Zn Nd Zn Nd Zn Nd Zn Nd Zn Nd Zn Nd Zn Nd Zn Nd Zn Nd Zn Nd Zn Nd Zn Nd Zn Nd Zn Nd Zn Nd Zn Nd Zn Nd Zn Nd Zn Nd Zn Nd Zn Nd Zn Nd Zn Nd Zn", "substrate_atoms": 105, "positions_from_the_learned_potential_A": [[-2.18, -1.43, 6.55], [-0.07, -0.01, 7.73], [-6.1, 3.47, 7.43], [-4.59, 2.8, 7.55], [-6.42, 4.04, 8.96], [-6.65, 1.01, 9.27], [-4.14, 3.01, 10.53], [-2.19, -0.02, 10.57], [-4.31, 5.88, 10.58], [-6.68, 0.98, 11.89], [-6.39, 4.13, 12.21], [-3.85, 6.15, 13.53], [-6.22, 3.1, 13.53], [-4.59, 2.72, 13.53], [-6.39, 4.13, 14.85], [-6.68, 0.98, 15.17], [-4.14, 3.0, 16.48], [-2.19, -0.04, 16.48], [-4.3, 5.87, 16.48], [-6.68, 0.98, 17.8], [-6.39, 4.13, 18.12], [-3.85, 6.15, 19.43], [-6.22, 3.1, 19.43], [-4.59, 2.72, 19.43], [-6.39, 4.13, 20.75], [-6.68, 0.98, 21.07], [-4.09, 3.12, 22.25], [-2.25, 0.03, 22.43], [-0.63, -0.35, 22.55], [-6.64, 1.23, 23.65], [-6.68, 4.27, 24.84], [-0.05, 0.06, 25.21], [-5.97, 3.41, 26.14], [-4.28, 4.0, 26.32], [-1.87, -0.11, 27.95], [-10.83, -1.43, 6.55], [-8.72, -0.01, 7.73], [-11.01, -2.82, 7.43], [-9.5, -3.49, 7.55], [-11.33, -2.25, 8.96], [-2.33, 1.01, 9.27], [-9.06, -3.28, 10.53], [-10.84, -0.02, 10.57], [-9.22, -0.41, 10.58], [-2.36, 0.98, 11.89], [-11.3, -2.17, 12.21], [-8.76, -0.14, 13.53], [-1.9, 3.1, 13.53], [-9.5, -3.57, 13.53], [-11.3, -2.17, 14.85], [-2.36, 0.98, 15.17], [-9.05, -3.29, 16.48], [-10.84, -0.04, 16.48], [-9.21, -0.42, 16.48], [-2.36, 0.98, 17.8], [-11.3, -2.17, 18.12], [-8.76, -0.14, 19.43], [-1.9, 3.1, 19.43], [-9.5, -3.57, 19.43], [-11.3, -2.17, 20.75], [-2.36, 0.98, 21.07], [-9.09, -3.25, 22.27], [-10.84, 0.04, 22.43], [-9.22, -0.37, 22.48], [-2.46, 1.11, 23.71], [-11.26, -2.28, 24.06], [-8.79, 0.29, 25.17], [-10.94, -2.94, 25.55], [-9.44, -3.62, 25.44], [-10.58, -1.52, 26.48], [-6.5, -1.43, 6.55], [-4.4, -0.01, 7.73], [-6.69, -2.82, 7.43], [-5.17, -3.49, 7.55], [-7.0, -2.25, 8.96], [-10.98, 1.01, 9.27], [-8.47, 3.01, 10.53], [-6.51, -0.02, 10.57], [-4.89, -0.41, 10.58], [-11.01, 0.98, 11.89], [-6.98, -2.17, 12.21], [-4.44, -0.14, 13.53], [-6.81, -3.19, 13.53], [-8.92, 2.72, 13.53], [-6.98, -2.17, 14.85], [-11.01, 0.98, 15.17], [-8.47, 3.0, 16.48], [-6.52, -0.04, 16.48], [-4.89, -0.42, 16.48], [-11.01, 0.98, 17.8], [-6.98, -2.17, 18.12], [-4.44, -0.14, 19.43], [-6.81, -3.19, 19.43], [-8.92, 2.72, 19.43], [-6.98, -2.17, 20.75], [-11.01, 0.98, 21.07], [-8.35, 3.12, 22.22], [-6.54, 0.06, 22.44], [-4.93, -0.38, 22.47], [-10.99, 1.15, 23.69], [-6.86, -1.43, 24.84], [-4.54, 0.21, 25.08], [-6.43, -2.86, 25.89], [-8.36, 2.99, 27.47], [-5.92, -0.81, 28.34], [-1.16, 1.56, 41.45], [-9.79, -2.11, 39.73], [-1.17, 1.56, 37.78], [-9.79, -2.1, 35.93], [-1.17, 1.57, 34.13], [-9.54, -2.52, 32.01], [-1.18, 1.33, 29.43], [-10.68, -1.74, 28.54], [-7.32, -2.64, 41.45], [-6.71, -0.01, 39.73], [-7.32, -2.63, 37.78], [-6.72, -0.01, 35.93], [-7.32, -2.63, 34.13], [-6.45, -0.21, 32.06], [-7.33, -2.33, 29.07], [-6.42, 0.84, 29.18], [-4.24, -0.54, 41.45], [-3.63, 2.09, 39.73], [-4.24, -0.53, 37.78], [-3.64, 2.09, 35.93], [-4.24, -0.53, 34.13], [-3.62, 1.67, 31.84], [-3.71, -1.36, 28.43], [-4.28, 2.33, 29.32], [-3.03, 4.7, 41.45], [-7.92, -5.25, 39.73], [-3.03, 4.71, 37.78], [-7.93, -5.25, 35.93], [-3.03, 4.71, 34.13], [-8.18, -4.73, 31.82], [-3.09, 4.72, 31.02], [-11.18, 0.73, 29.03], [-9.19, 0.51, 41.45], [-4.84, -3.16, 39.73], [-9.19, 0.51, 37.78], [-4.85, -3.15, 35.93], [-9.19, 0.52, 34.13], [-5.55, -2.72, 31.77], [-9.18, 0.47, 31.12], [-8.82, 1.65, 28.57], [-6.11, 2.6, 41.45], [-1.77, -1.06, 39.73], [-6.11, 2.61, 37.78], [-1.77, -1.05, 35.93], [-6.11, 2.62, 34.13], [-2.11, -0.44, 31.9], [-6.44, 2.89, 31.22], [-4.05, 4.69, 28.18]], "relaxed_positions_A": [[-2.18, -1.43, 6.55], [-0.07, -0.01, 7.73], [-6.1, 3.47, 7.43], [-4.59, 2.8, 7.55], [-6.42, 4.04, 8.96], [-6.65, 1.01, 9.27], [-4.14, 3.01, 10.53], [-2.19, -0.02, 10.57], [-4.31, 5.88, 10.58], [-6.68, 0.98, 11.89], [-6.39, 4.13, 12.21], [-3.85, 6.15, 13.53], [-6.22, 3.1, 13.53], [-4.59, 2.72, 13.53], [-6.39, 4.13, 14.85], [-6.68, 0.98, 15.17], [-4.14, 3.0, 16.48], [-2.19, -0.04, 16.48], [-4.3, 5.87, 16.48], [-6.68, 0.98, 17.8], [-6.39, 4.13, 18.12], [-3.85, 6.15, 19.43], [-6.22, 3.1, 19.43], [-4.59, 2.72, 19.43], [-6.39, 4.13, 20.75], [-6.68, 0.98, 21.07], [-4.18, 3.04, 22.28], [-2.17, -0.05, 22.51], [-0.49, -0.25, 22.34], [-6.66, 1.05, 23.69], [-6.06, 4.91, 23.83], [-0.13, -0.1, 24.97], [-5.39, 3.34, 26.23], [-2.94, 2.98, 28.91], [-3.18, -0.45, 28.13], [-10.83, -1.43, 6.55], [-8.72, -0.01, 7.73], [-11.01, -2.82, 7.43], [-9.5, -3.49, 7.55], [-11.33, -2.25, 8.96], [-2.33, 1.01, 9.27], [-9.06, -3.28, 10.53], [-10.84, -0.02, 10.57], [-9.22, -0.41, 10.58], [-2.36, 0.98, 11.89], [-11.3, -2.17, 12.21], [-8.76, -0.14, 13.53], [-1.9, 3.1, 13.53], [-9.5, -3.57, 13.53], [-11.3, -2.17, 14.85], [-2.36, 0.98, 15.17], [-9.05, -3.29, 16.48], [-10.84, -0.04, 16.48], [-9.21, -0.42, 16.48], [-2.36, 0.98, 17.8], [-11.3, -2.17, 18.12], [-8.76, -0.14, 19.43], [-1.9, 3.1, 19.43], [-9.5, -3.57, 19.43], [-11.3, -2.17, 20.75], [-2.36, 0.98, 21.07], [-9.2, -3.54, 22.18], [-10.82, -0.06, 22.36], [-9.21, -0.52, 22.33], [-2.31, 1.24, 23.67], [-11.5, -2.23, 24.07], [-8.57, -0.42, 25.05], [-10.89, -3.07, 25.34], [-9.33, -3.43, 24.99], [-10.66, -1.73, 26.43], [-6.5, -1.43, 6.55], [-4.4, -0.01, 7.73], [-6.69, -2.82, 7.43], [-5.17, -3.49, 7.55], [-7.0, -2.25, 8.96], [-10.98, 1.01, 9.27], [-8.47, 3.01, 10.53], [-6.51, -0.02, 10.57], [-4.89, -0.41, 10.58], [-11.01, 0.98, 11.89], [-6.98, -2.17, 12.21], [-4.44, -0.14, 13.53], [-6.81, -3.19, 13.53], [-8.92, 2.72, 13.53], [-6.98, -2.17, 14.85], [-11.01, 0.98, 15.17], [-8.47, 3.0, 16.48], [-6.52, -0.04, 16.48], [-4.89, -0.42, 16.48], [-11.01, 0.98, 17.8], [-6.98, -2.17, 18.12], [-4.44, -0.14, 19.43], [-6.81, -3.19, 19.43], [-8.92, 2.72, 19.43], [-6.98, -2.17, 20.75], [-11.01, 0.98, 21.07], [-8.26, 3.2, 22.44], [-6.51, -0.0, 22.39], [-4.89, -0.35, 22.37], [-10.87, 0.94, 23.7], [-6.3, -1.81, 24.65], [-4.29, 0.03, 25.03], [-5.85, -3.24, 25.6], [-9.07, 1.72, 28.27], [-6.34, -1.44, 28.62], [-1.54, 1.49, 41.39], [-10.17, -2.17, 39.68], [-1.54, 1.5, 37.72], [-10.17, -2.17, 35.87], [-1.54, 1.5, 34.07], [-10.03, -2.33, 32.24], [-2.64, 0.95, 29.79], [-11.13, -1.51, 28.29], [-7.7, -2.71, 41.39], [-7.09, -0.08, 39.68], [-7.7, -2.7, 37.72], [-7.09, -0.07, 35.87], [-7.7, -2.69, 34.07], [-6.99, -0.26, 32.07], [-7.87, -2.44, 29.92], [-6.11, 0.27, 29.51], [-4.62, -0.61, 41.39], [-4.01, 2.02, 39.68], [-4.62, -0.6, 37.72], [-4.02, 2.02, 35.87], [-4.62, -0.6, 34.07], [-3.96, 1.86, 32.48], [-4.4, -2.41, 28.1], [-4.97, 2.57, 28.6], [-3.41, 4.63, 41.39], [-8.3, -5.32, 39.68], [-3.41, 4.64, 37.72], [-8.3, -5.32, 35.87], [-3.41, 4.65, 34.07], [-8.69, -4.99, 31.7], [-3.39, 4.48, 30.67], [-12.49, 0.62, 28.99], [-9.56, 0.44, 41.39], [-5.22, -3.22, 39.68], [-9.57, 0.45, 37.72], [-5.23, -3.22, 35.87], [-9.57, 0.45, 34.07], [-5.48, -2.7, 31.88], [-9.53, 0.82, 30.24], [-10.92, 1.73, 27.55], [-6.49, 2.54, 41.39], [-2.14, -1.13, 39.68], [-6.49, 2.54, 37.72], [-2.15, -1.12, 35.87], [-6.49, 2.55, 34.07], [-2.19, -0.86, 32.37], [-6.43, 2.69, 31.08], [-5.07, 5.13, 28.24]], "largest_force_eV_per_A": 0.045}, "notes_on_the_results": {"warnings": ["The joined cell has rearranged, moving an atom of O in KBrO₃ by 3.9 Å and an atom of Nd in NdZn by 3.0 Å, and another search could end elsewhere.", "The crystals have begun to react or mix, and the values include that. These atoms have lost at least half of their shortest bonds to their own crystal, and are bonded to the other: 2 Br of KBrO₃ (from O to Zn) and 4 O of KBrO₃ (from Br to Zn).", "In the joined cell, through much of the slab of NdZn, some distances between neighbours have changed by about 0.5 Å beyond any strain, so it may no longer have the structure that is named."]}, "run_times": ["structure search with the learned potential PET-MAD and D3 (153 atoms): 455 s on 16 vCPUs (Intel Xeon).", "r²SCAN+rVV10 potentials and edges of a bulk crystal in our DFT code (5 atoms): 6 s on 16 vCPUs (AMD EPYC).", "HSE06 band edges of a bulk crystal in our DFT code (5 atoms): 13 s on 16 vCPUs (AMD EPYC).", "r²SCAN+rVV10 relaxation of a slab in our DFT code, 4 runs (48 to 153 atoms): 231 to 4,579 s each on 16 vCPUs (AMD EPYC).", "r²SCAN+rVV10 single point of a slab in our DFT code (153 atoms): 1,626 s on 60 vCPUs (AMD EPYC).", "r²SCAN+rVV10 relaxation of a slab in our DFT code (105 atoms): 49 s on 16 vCPUs (AMD EPYC).", "r²SCAN+rVV10 single point of a slab in our DFT code (105 atoms): 357 s on 16 vCPUs (Intel Xeon).", "r²SCAN+rVV10 single point of a slab in our DFT code (48 atoms): 254 s on 16 vCPUs (AMD EPYC)."]}